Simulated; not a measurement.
{"formula": "Fr3KHg2F9", "space_group": "P-3m1", "property": "magnetic ordering temperature, exchange couplings and magnons", "method": {"name": "r²SCAN linear response, with a classical Monte Carlo", "program": "The DFT code and UppASD 6.0.2"}, "notes": ["These values belong to the calculated collinear order, which may well not be the real one, and another order would have others.", "The spins are turned slightly, with all the electrons free to relax, and the energy is mapped on E = −Σ J e·e over pairs of unit vectors, so a positive J favours parallel spins.", "The Curie–Weiss temperature is much rougher than an ordering temperature, and can have the wrong sign where couplings compete.", "A coupling's neighbours are the number of such pairs that an atom of its first site has, on average.", "An element's sites are numbered as they come in the structure.", "The values leave out spin–orbit coupling.", "The remaining notes are on the crystal's structure and ground state.", "Nearly all the compounds of Fr from which the hull is built are copies of like elements' compounds, so a missing competing phase is likelier than usual.", "Without a U, r²SCAN can turn an insulating oxide or halide with moments into a metal.", "r²SCAN can give a metal moments that are too large, or that the real one lacks, and can choose the wrong order."], "caution": "Some of these results are doubtful; see the notes after them.", "values": {"curie_temperature_K": 98, "mean_field_temperature_K": 271, "curie_weiss_temperature_K": 247, "model_keeps_the_order": true, "magnon_bandwidth_meV": 1120, "mean_spins_with_what_they_induce_μB": {"Hg": 0.34, "F1": 0.11}, "chief_couplings": [{"pair": "Hg–F1", "distance_Å": 2.28, "neighbours": 3, "J_meV": 20.2}, {"pair": "Hg–F1", "distance_Å": 5.2, "neighbours": 6, "J_meV": 0.34}, {"pair": "F1–F1", "distance_Å": 3.3, "neighbours": 4, "J_meV": 0.1}, {"pair": "Hg–Hg", "distance_Å": 4.56, "neighbours": 3, "J_meV": 10.9}, {"pair": "Hg–Hg", "distance_Å": 9.46, "neighbours": 3, "J_meV": 0.12}]}, "structure": {"cell": {"a": 6.601, "c": 8.11}, "sites": [["Fr", "1a", 0, 0, 0], ["Fr", "2d", "1/3", "2/3", 0.3447], ["K", "1b", 0, 0, 0.5], ["Hg", "2d", "1/3", "2/3", 0.8453], ["F", "3e", 0.5, 0, 0], ["F", "6i", 0.1764, 0.8236, 0.6896]], "relaxed_in": "r²SCAN", "starting_structure": "a guess, made by putting other elements into another crystal's structure, with its cell estimated from like compounds, by learned potentials and a fit to DFT's volumes"}, "ground_state": {"method": "r²SCAN", "program": "dft", "energy_above_hull_meV_per_atom": 9, "magnetic_order": "ferromagnetic", "kind_of_order_is_decided_in_this_method": false}, "notes_on_the_results": {"notes": ["No d or f shell in it has a moment of over 0.25 μB, so the model takes the atoms with the largest moments for its spins. Such moments needn't act as rigid spins, so its temperatures may be far off.", "An oxide or a halide without a gap is often a false metal, whose couplings can be far from the real crystal's.", "In this calculation it is a metal.", "All of one atom's couplings add up to: Hg +95.3, F1 +42.0 meV. The model fades them out between 12 and 24 Å, and each sum is of the faded ones, though the chief couplings are given whole.", "In the model this order is stable against every small turn, so no spiral, canting or other order lies lower.", "In one direction its order has next to no stiffness, since its layers or chains are hardly coupled or since couplings cancel, and a lone layer or chain of such spins never quite orders. So the Monte Carlo's figure is only an estimate: the temperature at which the order spreads across the finite sample that was simulated, or across one of its layers. Whether and where the real crystal orders would depend on its anisotropy and on quantum fluctuations, which are left out.", "The magnons are from linear spin-wave theory without anisotropy, and the stiffness D of ħω = Dq² is 311 meV Å², the geometric mean of three principal values that run from 34 to 940. That is an exchange stiffness A of 0.41 pJ/m. But the long waves depend too much on distant couplings for that to be given as a value. The higher magnons would be broadened by the electrons' spin flips. The model holds these small moments at a fixed size, so its magnons may be far off.", "The response is on a k-mesh of 288 points, with a smearing of 0.1 eV.", "Moments this small change their size as they turn, which the model leaves out, so the temperatures may be wrong by a factor of two or more.", "A metal's distant couplings converge slowly. In our test on 142 metals of up to 16 atoms, by the force theorem, a k-mesh 1.5 times as fine, with the couplings faded out by 36 Å, changed the mean-field temperature by a median 1%. It changed those stiffnesses and magnon speeds that we would give as values by a median 3%, and one in ten by over 14%, and it reversed the order's stability against small turns in 9 of the metals.", "The remaining notes are on the crystal's structure and ground state.", "The magnetic order is undecided, since the lowest states are too close to rank with confidence.", "The Hg ions lie on a symmetry axis and, by a rough count from the net moment, may have their d level partly filled. Uniform strains that split it led to no clearly lower state, but no run started from a Jahn–Teller distortion that alternates from ion to ion. So r²SCAN could have missed a gap that needs such a distortion, or an order of the orbitals or charges.", "The ground state's Fermi level lies below a gap of about 2.7 eV, with 1 hole between them for every 15 atoms."]}, "run_times": {"this_property": ["r²SCAN single point (15 atoms, 4×4×4 k-mesh, spin-polarised, light settings): 40 s on 4 vCPUs (Intel Xeon).", "r²SCAN single point with exchange couplings (15 atoms, 288 k-points, spin-polarised): 2.6 min on 16 vCPUs (Intel Xeon).", "UppASD, classical Heisenberg Monte Carlo temperature scan with the model's ground state and spin waves (5 spins and 2,353 couplings per cell, supercells of some thousands of spins): 18 min on 2 vCPUs (AMD EPYC).", "Together these used 80 vCPU-minutes."]}}